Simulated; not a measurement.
{"series": "Thermal ALD on RuAl(100) from Ru(acac)2(CO)2", "what_changes": "the co-reactant", "about": "These values are gathered from the members' own records, and the series may have further members that aren't given here. A pair of members is compared in the methods that have both. The methods disagree on it if two put it in opposite orders, each by more than any stated margin, and it's otherwise too close to tell if one is within that margin. Signs are counted likewise. A percentage is null where the mean size is within the margin. Agreement between methods doesn't show that they're right.", "quantities": [{"quantity": "the width of the film's window of self-limited growth up to 400 °C, in K (25 for each temperature in it)", "methods_and_checks": ["Our own mean-field simulations of thermal ALD on one face of the film, every 25 °C from 50 to 650 °C, with rate constants from plane-wave DFT: rev-vdW-DF2's structures and vibrations, and each functional's single points. Doses are 10 Pa of the precursor for 2 s and 100 Pa of each co-reactant for 10 s. optB88-vdW is close kin to rev-vdW-DF2, and RPBE has no dispersion, which can give a molecule a false barrier to landing. The model has only the film's own surface and buries free carbon only where a quantity says so, so it can miss the decomposition that ends a real window. It assumes that by-products never return, so that an uphill cycle can run, that a dose of Si or B limits itself, and that just one layer of a compound film can react in a cycle, and mixes freely. It also assumes that H and a co-reactant's own species don't crowd the precursor's, though in DFT's layers they do. Many windows rest on that, so a note gives rev-vdW-DF2's value with shared crowding where it differs. Each cycle has its own list of steps, whose choice can change a carbon-bearing precursor's growth hundreds of times, and decide whether there is any. A full layer can jam, since a step's products need their whole size in it, which can give a false lack of growth. Growth can be very sensitive to those sizes: making one residue 7% smaller cut one cycle's a hundredfold, and giving fragments that differ only in H their own sizes, in place of one, moved some onsets by over 200 K, in several functionals alike. Growth counts as the film's where it's near its composition, the precursor doesn't go on depositing with its residues, and no one foreign solid stays favoured, with over one atom a nm² of its foreign elements on the face, through all the doses (in unlimited growth, the precursor's) of the last cycle, or of most of the last ones where they swing. One usually is after some dose, so a real film may be impure. Growth doesn't count as self-limited where a longer dose of the precursor, or of a co-reactant with Al or Zn, was found to raise the deposit steeply, to several layers. All four functionals put every checked deposition from a halide, a carbonyl or RuO4 too far uphill, by about half of its enthalpy's mean size, so a lack of growth, or etching, may be false even where they agree. This model missed our pass mark against published processes (70% of each outcome right, and temperatures within 50 K, better than guessing their median and 75% in order). So did an earlier version, whose cases guided its changes. It ran at its own doses, on flat faces, and is fitted to no case, but wasn't built blind to any. Growth counted, self-limited or not, at any temperature that the paper tried, unless one foreign solid stayed favoured. The figures are rev-vdW-DF2's. Its new cases are too few for a pass. Of 6 processes that grew the metal, it grew it in 3, but all of those are just old cases with one more dose. In 6 that grew an oxide or a nitride, it grew no metal, but nothing else either. For 7 precursors, its temperatures of decomposition were a mean 219 K from the published ones (42% of the absolute temperature; +162 K with its sign), or 120 K (23%; +40 K) if their carbon can become graphite, against 85 K for guessing their median. Many of the published ones are only upper bounds, and one is disputed. On the old cases, which are no test of the changes, it grew the metal in 19 of the 24 that did (RPBE in 4, and rev-vdW-DF2 in 2 if every adsorbate crowds every other), and wrongly in 3 of the 11 that didn't. It was off by 78 K (16%; +58 K) in 18 lowest reported temperatures of growth, against 47 K for guessing, and by 267 K (50%; +255 K) in 8 of decomposition, or 126 K (24%; +37 K) with graphite, against 86 K. Temperatures outside 50 to 650 °C count as those ends, and without graphite 9 of the 15 precursors didn't decompose below 650 °C. Most of the processes that grew the metal burn the ligands of Ru, Rh or Ir, and none confirms the model's growth from a chloride, or of a silicide or an aluminide. The model also missed our pass mark on published processes for Co, Cu, Ni, Pt, W and four nitrides, with no silicide or aluminide among them. They were listed beforehand, but the model was then changed after runs on closely related cycles, and a few weren't calculated. In rev-vdW-DF2 it grew the metal in 13 of 15 that did (7 if every adsorbate crowds every other, and 4 in RPBE), though two of those were only a Cu precursor's own decomposition. The count stayed at 13 until more of nitrogen's steps were added, which made it 14, but that came after these results had been seen, so the gain is no test. It grew the metal in just 2 of 12 more that had been set aside as poorer tests. It grew a conducting nitride in 2 of 10 that did, and only from 450 °C. Of 28 that gave an oxide, another nitride or nothing, it wrongly grew the conductor in 11 (4 with that crowding), and nothing in 14. With O₂ or O₃ as the only co-reactant, all 12 processes of Co, Cu, Ni and W really gave oxides, but it gave the metal in 7. It was off by a mean 122 K (23% of the absolute temperature; +89 K with its sign) in 11 lowest reported temperatures of growth, most of all on the nitrides, against 79 K for guessing their median. In 11 temperatures of decomposition, many only bounds and none on Cu or Ni, it was off by 264 K (51%; +264 K), or 135 K (26%; +84 K) with graphite, against 66 K. Those figures count as 650 °C the 2 that didn't grow below that, and the 7 that didn't decompose (1 with graphite)."], "members": [{"member": "Al(C2H5)3", "note": "As the precursor lands, a ligand already lets go of much of its hold on the metal, so its binding includes that, and its first barriers aren't those of the whole molecule. Whether a search finds such a form is partly chance, and can make similar precursors' binding differ by over 2 eV. The precursor's carbon has no sink in the model's main runs, so any that stays shuts the face, and limits the growth by assumption. A lack of deposition by the precursor alone, or a window's upper end, is therefore no sign that it's stable. In the other limit, if its carbon can also become graphite with no barrier, which may be too easy, the precursor alone still stops up to 650 °C in rev-vdW-DF2. Other residues, or fragments that don't reach bare C, can still shut the face, so that is no sign of stability either.", "rev-vdW-DF2": 0.0, "r²SCAN+rVV10": 0.0, "optB88-vdW": 0.0, "RPBE": 0.0}, {"member": "Al(CH3)2Cl and then H2", "note": "As the precursor lands, a ligand already lets go of much of its hold on the metal, so its binding includes that, and its first barriers aren't those of the whole molecule. Whether a search finds such a form is partly chance, and can make similar precursors' binding differ by over 2 eV. The precursor's carbon has no sink in the model's main runs, so any that stays shuts the face, and limits the growth by assumption. A lack of deposition by the precursor alone, or a window's upper end, is therefore no sign that it's stable. In the other limit, if its carbon can also become graphite with no barrier, which may be too easy, the precursor alone still stops up to 650 °C in rev-vdW-DF2. Other residues, or fragments that don't reach bare C, can still shut the face, so that is no sign of stability either. Near or below the simulated amounts of O*, DFT's layers rebuild the face or react, so their saturation is unsure, and a real face may go on reacting.", "rev-vdW-DF2": 0.0, "r²SCAN+rVV10": 0.0, "optB88-vdW": 0.0, "RPBE": 0.0}, {"member": "Al(CH3)3", "note": "As the precursor lands, a ligand already lets go of much of its hold on the metal, so its binding includes that, and its first barriers aren't those of the whole molecule. Whether a search finds such a form is partly chance, and can make similar precursors' binding differ by over 2 eV. The precursor's carbon has no sink in the model's main runs, so any that stays shuts the face, and limits the growth by assumption. A lack of deposition by the precursor alone, or a window's upper end, is therefore no sign that it's stable. In the other limit, if its carbon can also become graphite with no barrier, which may be too easy, the precursor alone still stops up to 650 °C in rev-vdW-DF2. Other residues, or fragments that don't reach bare C, can still shut the face, so that is no sign of stability either. Near or below the simulated amounts of O*, DFT's layers rebuild the face or react, so their saturation is unsure, and a real face may go on reacting.", "rev-vdW-DF2": 0.0, "r²SCAN+rVV10": 0.0, "optB88-vdW": 0.0, "RPBE": 0.0}, {"member": "Al(CH3)3 and then H2", "note": "As the precursor lands, a ligand already lets go of much of its hold on the metal, so its binding includes that, and its first barriers aren't those of the whole molecule. Whether a search finds such a form is partly chance, and can make similar precursors' binding differ by over 2 eV. The precursor's carbon has no sink in the model's main runs, so any that stays shuts the face, and limits the growth by assumption. A lack of deposition by the precursor alone, or a window's upper end, is therefore no sign that it's stable. In the other limit, if its carbon can also become graphite with no barrier, which may be too easy, the precursor alone still stops up to 650 °C in rev-vdW-DF2. Other residues, or fragments that don't reach bare C, can still shut the face, so that is no sign of stability either. Near or below the simulated amounts of O*, DFT's layers rebuild the face or react, so their saturation is unsure, and a real face may go on reacting.", "rev-vdW-DF2": 0.0, "r²SCAN+rVV10": 0.0, "optB88-vdW": 0.0, "RPBE": 0.0}, {"member": "Al(CH3CH(CH2)CH3)3", "note": "As the precursor lands, a ligand already lets go of much of its hold on the metal, so its binding includes that, and its first barriers aren't those of the whole molecule. Whether a search finds such a form is partly chance, and can make similar precursors' binding differ by over 2 eV. The precursor's carbon has no sink in the model's main runs, so any that stays shuts the face, and limits the growth by assumption. A lack of deposition by the precursor alone, or a window's upper end, is therefore no sign that it's stable. In the other limit, if its carbon can also become graphite with no barrier, which may be too easy, the precursor alone still stops up to 650 °C in rev-vdW-DF2. Other residues, or fragments that don't reach bare C, can still shut the face, so that is no sign of stability either.", "rev-vdW-DF2": 0.0, "r²SCAN+rVV10": 0.0, "optB88-vdW": 0.0, "RPBE": 0.0}, {"member": "Al(N(CH3)2)3 and then H2", "note": "As the precursor lands, a ligand already lets go of much of its hold on the metal, so its binding includes that, and its first barriers aren't those of the whole molecule. Whether a search finds such a form is partly chance, and can make similar precursors' binding differ by over 2 eV. The precursor's carbon has no sink in the model's main runs, so any that stays shuts the face, and limits the growth by assumption. A lack of deposition by the precursor alone, or a window's upper end, is therefore no sign that it's stable. In the other limit, if its carbon can also become graphite with no barrier, which may be too easy, the precursor alone still stops up to 650 °C in rev-vdW-DF2. Other residues, or fragments that don't reach bare C, can still shut the face, so that is no sign of stability either. Near or below the simulated amounts of O*, DFT's layers rebuild the face or react, so their saturation is unsure, and a real face may go on reacting.", "rev-vdW-DF2": 0.0, "r²SCAN+rVV10": 0.0, "optB88-vdW": 0.0, "RPBE": 0.0}, {"member": "AlCl3 and then H2", "note": "As the precursor lands, a ligand already lets go of much of its hold on the metal, so its binding includes that, and its first barriers aren't those of the whole molecule. Whether a search finds such a form is partly chance, and can make similar precursors' binding differ by over 2 eV. The precursor's carbon has no sink in the model's main runs, so any that stays shuts the face, and limits the growth by assumption. A lack of deposition by the precursor alone, or a window's upper end, is therefore no sign that it's stable. In the other limit, if its carbon can also become graphite with no barrier, which may be too easy, the precursor alone still stops up to 650 °C in rev-vdW-DF2. Other residues, or fragments that don't reach bare C, can still shut the face, so that is no sign of stability either. Near or below the simulated amounts of O*, DFT's layers rebuild the face or react, so their saturation is unsure, and a real face may go on reacting.", "rev-vdW-DF2": 0.0, "r²SCAN+rVV10": 0.0, "optB88-vdW": 0.0, "RPBE": 0.0}, {"member": "AlH(CH3)2", "note": "As the precursor lands, a ligand already lets go of much of its hold on the metal, so its binding includes that, and its first barriers aren't those of the whole molecule. Whether a search finds such a form is partly chance, and can make similar precursors' binding differ by over 2 eV. The precursor's carbon has no sink in the model's main runs, so any that stays shuts the face, and limits the growth by assumption. A lack of deposition by the precursor alone, or a window's upper end, is therefore no sign that it's stable. In the other limit, if its carbon can also become graphite with no barrier, which may be too easy, the precursor alone still stops up to 650 °C in rev-vdW-DF2. Other residues, or fragments that don't reach bare C, can still shut the face, so that is no sign of stability either. No calculated solid limits how fast AlH3 can leave, so that volatility is assumed.", "rev-vdW-DF2": 0.0, "r²SCAN+rVV10": 0.0, "optB88-vdW": 0.0, "RPBE": 0.0}, {"member": "AlH3(N(CH3)3)", "note": "As the precursor lands, a ligand already lets go of much of its hold on the metal, so its binding includes that, and its first barriers aren't those of the whole molecule. Whether a search finds such a form is partly chance, and can make similar precursors' binding differ by over 2 eV. The precursor's carbon has no sink in the model's main runs, so any that stays shuts the face, and limits the growth by assumption. A lack of deposition by the precursor alone, or a window's upper end, is therefore no sign that it's stable. In the other limit, if its carbon can also become graphite with no barrier, which may be too easy, the precursor alone still stops up to 650 °C in rev-vdW-DF2. Other residues, or fragments that don't reach bare C, can still shut the face, so that is no sign of stability either. No calculated solid limits how fast AlH3 can leave, so that volatility is assumed.", "rev-vdW-DF2": 0.0, "r²SCAN+rVV10": 0.0, "optB88-vdW": 0.0, "RPBE": 0.0}], "agreement": {"margin": 25.0, "all methods but RPBE": {"on_each_member's_sign": {"agree": 0, "disagree": 0, "too_close_to_tell": 9}, "on_each_pair's_order": {"agree": 0, "disagree": 0, "too_close_to_tell": 36}}, "all methods": {"on_each_member's_sign": {"agree": 0, "disagree": 0, "too_close_to_tell": 9}, "on_each_pair's_order": {"agree": 0, "disagree": 0, "too_close_to_tell": 36}}, "r²SCAN+rVV10 against rev-vdW-DF2": {"on_each_member's_sign": {"agree": 0, "disagree": 0, "too_close_to_tell": 9}, "on_each_pair's_order": {"agree": 0, "disagree": 0, "too_close_to_tell": 36}, "mean_difference": 0.0, "mean_absolute_difference_as_percent_of_the_mean_size": null, "mean_absolute_difference_in_changes_between_members_as_percent_of_their_mean_size": null}, "optB88-vdW against rev-vdW-DF2": {"on_each_member's_sign": {"agree": 0, "disagree": 0, "too_close_to_tell": 9}, "on_each_pair's_order": {"agree": 0, "disagree": 0, "too_close_to_tell": 36}, "mean_difference": 0.0, "mean_absolute_difference_as_percent_of_the_mean_size": null, "mean_absolute_difference_in_changes_between_members_as_percent_of_their_mean_size": null}, "RPBE against rev-vdW-DF2": {"on_each_member's_sign": {"agree": 0, "disagree": 0, "too_close_to_tell": 9}, "on_each_pair's_order": {"agree": 0, "disagree": 0, "too_close_to_tell": 36}, "mean_difference": 0.0, "mean_absolute_difference_as_percent_of_the_mean_size": null, "mean_absolute_difference_in_changes_between_members_as_percent_of_their_mean_size": null}}}]}